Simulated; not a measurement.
{"material": "amorphous Si₅₃Sc₂₇Al₂₀ oxide", "family": "silicate, aluminate and oxynitride glasses", "design": {"Al": 20, "Mg": 0, "Sr": 0, "La": 0, "Y": 0, "Sc": 27, "Ta": 0, "Ti": 0, "nitrogen": 0}, "nominal_atomic_percent": {"Si": 19.17, "Sc": 9.77, "Al": 7.23, "O": 63.83}, "method": "One small cell of this glass, which a learned potential quenched from the melt. r²SCAN in the DFT code relaxed the atoms without spin, in a cell whose volume the potential had set, and HSE06 was run on the result. A gap lies between a cell's highest filled and lowest empty levels at Γ, so tail and defect states count. The formation energy is from the elements' crystals and O₂ and N₂ molecules, with no correction. The quench is many orders of magnitude faster than any real melt's, and the glass has no hydrogen or pores, so a deposited film may be denser or lighter. This composition may crystallise or unmix when it is really melted.", "check_against_measurements": "None of these values has been checked against measurements.", "atoms_in_the_cell": {"Al": 6, "O": 53, "Sc": 8, "Si": 16}, "shows_crystalline_order": false, "formation_energy_ev_per_atom": -3.155, "r2scan_gap_ev": 4.604, "hse06_gap_ev": 5.926, "relaxation": {"converged": true, "steps": 8, "energy_change_ev": -0.1, "largest_force_left_ev_per_angstrom": 0.041}, "structure_from_the_learned_potential": {"cubic_cell_side_angstrom": 10.412, "positions_angstrom": {"Al": [[10.035, 7.173, 8.44], [4.529, 8.863, 5.372], [9.773, 4.556, 6.818], [7.113, 9.186, 4.283], [4.628, 0.103, 0.014], [3.569, 5.17, 2.409]], "O": [[3.301, 3.408, 7.862], [8.202, 4.287, 7.456], [5.865, 2.467, 4.714], [8.635, 0.57, 1.486], [3.031, 8.022, 4.948], [0.714, 3.079, 3.414], [3.64, 0.226, 1.4], [9.719, 4.657, 5.028], [9.833, 0.033, 9.774], [9.501, 0.449, 7.252], [8.35, 7.968, 3.468], [5.682, 10.215, 5.211], [5.133, 5.742, 5.867], [2.482, 5.268, 6.428], [4.077, 9.014, 7.018], [3.27, 3.597, 3.108], [3.322, 6.9, 8.208], [2.341, 2.776, 5.491], [6.399, 0.291, 0.192], [6.822, 9.627, 7.943], [7.76, 2.496, 9.418], [10.173, 6.285, 6.909], [5.726, 7.891, 4.441], [2.466, 6.43, 2.836], [2.44, 1.089, 3.569], [4.769, 1.488, 6.972], [7.967, 5.012, 10.035], [9.576, 2.136, 5.288], [5.817, 7.289, 8.121], [7.324, 1.442, 6.605], [8.442, 10.193, 4.849], [7.6, 8.502, 1.004], [6.399, 3.217, 1.52], [9.084, 6.266, 1.602], [9.886, 3.844, 0.774], [8.447, 7.76, 8.677], [0.986, 0.565, 1.426], [2.034, 9.034, 2.813], [0.009, 6.098, 9.729], [5.831, 4.205, 8.771], [5.139, 5.517, 3.215], [7.319, 5.605, 4.377], [2.316, 0.969, 8.032], [10.056, 8.736, 1.503], [0.645, 3.568, 7.387], [0.867, 8.35, 7.946], [0.662, 7.387, 4.614], [3.89, 4.858, 0.729], [7.712, 7.804, 6.145], [6.532, 10.016, 2.828], [4.284, 9.036, 9.637], [8.471, 3.194, 3.141], [4.345, 1.668, 9.566]], "Sc": [[9.049, 6.735, 5.007], [0.728, 10.299, 8.218], [4.455, 5.341, 7.61], [7.927, 0.579, 8.698], [6.496, 3.804, 3.449], [1.83, 7.162, 6.541], [8.325, 2.735, 1.109], [4.987, 3.477, 0.146]], "Si": [[7.462, 4.021, 8.838], [2.23, 2.67, 3.867], [2.33, 0.111, 2.286], [5.861, 1.323, 5.818], [7.239, 8.091, 7.684], [2.09, 3.749, 6.745], [5.827, 6.247, 4.521], [8.737, 0.92, 5.893], [10.057, 10.249, 0.956], [3.671, 1.794, 8.079], [9.453, 5.31, 0.311], [9.723, 3.28, 4.15], [1.994, 7.685, 3.691], [8.77, 7.804, 1.907], [7.196, 10.033, 1.415], [4.379, 8.151, 8.327]]}}, "structure_relaxed_by_dft": {"cubic_cell_side_angstrom": 10.412, "positions_angstrom": {"Al": [[10.052, 7.163, 8.44], [4.53, 8.849, 5.362], [9.777, 4.547, 6.804], [7.162, 9.164, 4.352], [4.598, 0.108, 0.027], [3.563, 5.141, 2.409]], "O": [[3.291, 3.393, 7.851], [8.214, 4.28, 7.456], [5.836, 2.432, 4.718], [8.625, 0.551, 1.459], [3.036, 8.009, 4.922], [0.692, 3.057, 3.401], [3.612, 0.232, 1.417], [9.738, 4.686, 5.01], [9.838, 0.002, 9.744], [9.512, 0.449, 7.242], [8.39, 7.979, 3.467], [5.715, 10.186, 5.264], [5.165, 5.757, 5.904], [2.498, 5.277, 6.422], [4.045, 9.024, 6.997], [3.244, 3.543, 3.049], [3.357, 6.905, 8.204], [2.336, 2.797, 5.465], [6.354, 0.304, 0.26], [6.855, 9.665, 7.987], [7.739, 2.523, 9.455], [10.177, 6.283, 6.901], [5.717, 7.876, 4.421], [2.446, 6.391, 2.834], [2.389, 1.057, 3.583], [4.784, 1.476, 6.998], [7.953, 5.052, 10.004], [9.577, 2.206, 5.349], [5.836, 7.345, 8.075], [7.344, 1.451, 6.613], [8.47, 10.27, 4.802], [7.579, 8.508, 1.016], [6.414, 3.239, 1.553], [9.055, 6.259, 1.605], [9.843, 3.857, 0.795], [8.459, 7.733, 8.623], [0.965, 0.543, 1.41], [2.008, 9.003, 2.788], [0.012, 6.087, 9.73], [5.832, 4.224, 8.764], [5.117, 5.456, 3.279], [7.32, 5.613, 4.404], [2.337, 0.929, 8.007], [10.051, 8.701, 1.453], [0.654, 3.58, 7.386], [0.878, 8.353, 7.935], [0.677, 7.377, 4.618], [3.941, 4.837, 0.739], [7.72, 7.934, 6.086], [6.554, 10.015, 2.891], [4.269, 9.06, 9.615], [8.449, 3.187, 3.174], [4.32, 1.682, 9.585]], "Sc": [[9.07, 6.731, 4.986], [0.741, 10.287, 8.197], [4.458, 5.341, 7.604], [7.962, 0.619, 8.69], [6.483, 3.785, 3.482], [1.851, 7.164, 6.528], [8.321, 2.718, 1.146], [5.031, 3.479, 0.149]], "Si": [[7.459, 4.037, 8.833], [2.21, 2.651, 3.848], [2.295, 0.092, 2.288], [5.873, 1.304, 5.837], [7.255, 8.137, 7.658], [2.094, 3.751, 6.736], [5.823, 6.239, 4.532], [8.755, 0.945, 5.888], [10.037, 10.225, 0.933], [3.668, 1.788, 8.093], [9.426, 5.324, 0.3], [9.718, 3.297, 4.159], [1.994, 7.657, 3.675], [8.756, 7.803, 1.894], [7.166, 10.023, 1.461], [4.389, 8.171, 8.309]]}}, "run_times": ["a learned potential's quench at 7 K/ps in LAMMPS, 4 melts to a run, 4 runs (398 to 401 atoms): 4,058 to 4,249 s each on 4 vCPUs (AMD EPYC).", "a learned potential's quench of 6 small cells in LAMMPS (80 atoms): 192 s on 4 vCPUs (AMD EPYC).", "r²SCAN relaxation, 6 runs (80 to 83 atoms): 35 to 59 s each on 16 vCPUs (AMD EPYC).", "r²SCAN single point, 6 runs (80 to 83 atoms): 6 to 14 s each on 16 vCPUs (AMD EPYC).", "HSE06 single point, 6 runs (80 to 83 atoms): 14 to 25 s each on 16 vCPUs (AMD EPYC)."]}